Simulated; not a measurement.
{"formula": "SrIrIn", "space_group": "C2/m", "property": "plasma frequency and Fermi velocity", "method": {"name": "r²SCAN", "program": "The DFT code and BoltzTraP2 26.3.1", "known_error": "In our tests on 28 metals, its plasma frequencies missed the measured ones by 13% in the median and were mostly too high, most of all in the magnets Fe and FeSn, at 1.7 and 2.6 times the measured."}, "notes": ["BoltzTraP2 interpolated the bands from 1014 irreducible k-points. The sums over the Fermi surface are at 300 K, without spin–orbit coupling. The plasma frequency is Drude's, unscreened. All electrons are taken to have one mean free path λ, which isn't calculated. Correlations that make electrons heavier are left out."], "caution": "The crystal's structure or ground state is in some doubt; see the notes after the results.", "structure": {"cell": {"a": 11.387, "b": 4.446, "c": 7.675, "beta": 129.36}, "sites": [["Sr", "4i", 0.0726, 0, 0.3209], ["Ir", "4i", 0.369, 0, 0.3213], ["In", "4i", 0.3052, 0, 0.9052]], "relaxed_in": "r²SCAN", "starting_structure": "a guess, made by putting other elements into another crystal's structure, and relaxing or resizing it with learned potentials"}, "values": {"plasma_frequency_eV": 3.75, "rms_fermi_velocity_1e5_m_per_s": 4.47, "resistivity_times_mean_free_path_1e-16_ohm_m2": 16.9, "lowest_plasma_frequency_eV": 2.37, "highest_plasma_frequency_eV": 4.67, "resistivity_times_mean_free_path_along_best_axis_1e-16_ohm_m2": 10.8, "resistivity_times_mean_free_path_along_worst_axis_1e-16_ohm_m2": 37.8}, "ground_state": {"method": "r²SCAN", "program": "dft", "energy_above_hull_meV_per_atom": 13, "magnetic_order": "none"}, "notes_on_the_results": {"notes": ["The plasma frequency is 4.67 eV at 14° from the normal to the ab plane, 3.85 along b and 2.37 at 14° from a, with a root mean square of 3.75. On their own k-mesh, these sums have 0.67 states per eV and atom at the Fermi level.", "The resistivity times λ is 10.8 × 10⁻¹⁶ Ω m² at 15° from the normal to the ab plane, 17.1 along b and 37.8 at 15° from a, with a harmonic mean of 16.9.", "The remaining notes are on the crystal's structure and ground state.", "Learned potentials relaxed some other structures of this formula and put them higher, and DFT didn't calculate them, so one may still be lower."]}, "run_times": {"this_property": ["r²SCAN single point with band energies (6 atoms, 300 k-points, bands at 137 k-points): 23 s on 4 vCPUs (AMD EPYC).", "r²SCAN single point with band energies, 4 runs (6 atoms, 300 k-points): from 11 s (bands at 384 k-points) to 17 s (bands at 1,014 k-points) on 16 vCPUs (AMD EPYC), summing to 58 s.", "BoltzTraP2, band interpolation and Boltzmann transport, 3 runs (6 atoms, 4 bands): from 3 s (137 irreducible k-points) to 6 s (1,014 irreducible k-points) on 4 vCPUs (Intel Xeon), summing to 13 s.", "Together these used 18 vCPU-minutes."]}}